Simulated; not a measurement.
{"formula": "CaBiO2At", "space_group": "I4mm", "property": "Bader charges", "method": {"name": "r²SCAN, with Bader's analysis of the density", "program": "our DFT code", "known_error": "In our tests on over 100 crystals, our DFT code's and VASP's mean charges of an element differed by 0.01 e in the median, and by about 0.3 e at most, in perchlorates, where our DFT code's match a calculation with all the electrons."}, "notes": ["A Bader charge is not an oxidation state: in a salt it's usually smaller, and in an alloy it also counts how the atoms share the space.", "Our own script averages the atoms' charges, and gives any maximum of the density on a bond between two like atoms of a non-metal or metalloid to those atoms.", "The values leave out spin–orbit coupling.", "The remaining notes are on the crystal's structure and ground state.", "Nearly all the compounds of At from which the hull is built are copies of like elements' compounds, so a missing competing phase is likelier than usual.", "Spin–orbit coupling, left out unless a result names it, is strong in At. In our r²SCAN tests it raised four astatides' formation energies by 0.2 eV per At atom, lowered KAtF₄'s by as much, and narrowed the astatides' gaps by up to 0.9 eV.", "The ground state's two gaps alone don't show whether spin–orbit coupling has inverted the bands.", "The gap in r²SCAN is typically 20 to 30% too narrow, by our tests.", "With spin–orbit coupling a gap in r²SCAN is usually too narrow, unless the bands are inverted, so it needn't be nearer the real one than the gap without."], "values": {"mean_charges_e": {"Ca": 1.57, "Bi": 1.79, "O": -1.32, "At": -0.72}, "mean_basin_volumes_Å3": {"Ca": 13.1, "Bi": 21.8, "O": 14.6, "At": 47.4}}, "structure": {"cell": {"a": 4.027, "c": 13.749}, "sites": [["Ca", "2a", 0, 0, 0], ["Bi", "2a", 0, 0, 0.3453], ["O", "4b", 0, 0.5, 0.418], ["At", "2a", 0, 0, 0.6569]], "relaxed_in": "r²SCAN", "starting_structure": "a guess, made by putting other elements into another crystal's structure, with its cell estimated from like compounds, by learned potentials and a fit to DFT's volumes"}, "ground_state": {"method": "r²SCAN", "program": "our DFT code", "energy_above_hull_meV_per_atom": 0, "magnetic_order": "none"}, "run_times": {"this_property": ["Our DFT code, r²SCAN single point with Bader charges (5 atoms, 400 k-points): 23 s on 4 vCPUs (Intel Xeon)."]}}